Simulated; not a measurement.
{"material": "R-3 CaMgC₂O₆(10-14) on P2₁/c La₂SiO₅(10-1)", "family": "junctions of semiconductors and insulators", "design": {"substrate": "La2SiO5", "film": "CaMgC2O6", "fit": 1}, "method": "One abrupt interface between two stoichiometric slabs in vacuum, at 0 K, with the film strained to the substrate. Indices are on the axes of each space group's standard setting. Each crystal was relaxed beforehand in r²SCAN+rVV10 in VASP. The learned potential PET-MAD ranked its faces and endings, and with D3 chose the arrangement, and but for magnetic metals and some other magnets set the film's thinning and inner displacements and each slab's far face, which DFT holds as they are. r²SCAN+rVV10 in our DFT code (PAW, 480 eV, dipole correction) relaxed up to 6 Å on each side of the interface, and the same atoms of each slab alone, for up to three pairs of endings. The values are those of the pair with the highest work of separation less the cost of its two cuts, which is the potential's less what the bare slabs gain in DFT. Band edges are those of the unstrained bulk crystals in HSE06, plus any spin–orbit shift from r²SCAN in VASP, lined up by the atoms' potentials in each slab's middle, and followed to the interface along any field there.", "check_against_measurements": {"summary": "The valence offsets were compared with published measurements on 103 pairs, whatever face was measured, and the conduction offsets on 40, many of them derived from measured gaps. They were 0.91 and 0.93 eV off (root mean square). Half of the valence offsets were within 0.38 eV, but 19 missed by over 1 eV, and the worst by 3.9 eV. Sorted afterwards, those with a face that is said to be made neutral by a partly filled plane, or with a warning of a field, did no better than predicting no change, and those with a gap of over 6 eV were about 1.2 eV off. The work and the dipole are unchecked. About a fifth of the library was added after this comparison: most of its magnets, ordered alloys and semimetals, every crystal of over 24 atoms, and those with Pr, Nd or a noble gas.", "properties": {"valence offset": {"bar": "missed, with a mean error in a change of 0.92 eV, against a bar of 0.35 and 1.76 for predicting no change", "least_change_taken_as_resolved": "0.95 eV"}, "conduction offset": {"bar": "missed, with a mean error in a change of 0.70 eV, against a bar of 0.35 and 1.42 for predicting no change", "least_change_taken_as_resolved": "0.95 eV"}}}, "known_limit": "Our DFT code often warns that a k-mesh, which is shifted off Γ, lacks the crystal's symmetry. For 107 bulk crystals with that warning, the HSE06 gaps were within 0.1 eV of VASP's. Its effect on the slabs is untested.", "warnings": ["Only those faces of La₂SiO₅ that have small cells were tried, so it may have one of lower energy.", "Nothing tests how far the two crystals would react in time, or whether this interface could be grown. Other faces, endings or oxygen contents can give very different values."], "substrate": {"formula": "La2SiO5", "space_group": "P2_1/c", "lattice_lengths_A": [9.279, 7.502, 7.012], "face": "(10-1)", "cells_in_the_ending": 1, "outer_planes_before_relaxing": "O₂, O₃ at 0.4 Å, La₂Si at 1.0 Å, La₂Si at 1.3 Å", "on_the_relaxed_bare_face": "each element's outermost atom lies at a depth of 0.0 Å for O, 0.9 Å for La and 1.0 Å for Si", "hse06_gap_eV": 6.24, "r2scan_rvv10_gap_without_spin_orbit_coupling_eV": 5.07, "spin_orbit_coupling_included": true, "bare_ionisation_energy_eV": 6.97, "bare_electron_affinity_eV": 0.73}, "film": {"formula": "CaMgC2O6", "space_group": "R-3", "lattice_lengths_A": [4.799, 4.799, 15.788], "face": "(10-14)", "cells_in_the_ending": 1, "outer_planes_before_relaxing": "O₂, CaMgC₂O₂ at 0.9 Å, O₂ at 1.7 Å, O₂ at 3.0 Å", "on_the_relaxed_bare_face": "each element's outermost atom lies at a depth of 0.0 Å for O, 0.7 Å for C, 0.8 Å for Ca and 0.9 Å for Mg", "note": "The lattice lengths are the unstrained crystal's, and the bare levels the strained film's.", "hse06_gap_eV": 7.2, "r2scan_rvv10_gap_without_spin_orbit_coupling_eV": 5.84, "spin_orbit_coupling_included": false, "bare_ionisation_energy_eV": 8.08, "bare_electron_affinity_eV": 0.88}, "fit": "2 cells of CaMgC₂O₆(10-14) on 1 of La₂SiO₅(10-1), with [20-2-1] along [010], in 72.6 Å² and 236 atoms; the film is strained by +0.9% and −1.8% in the plane and +1.4% along its normal", "values": {"valence_offset_eV": -0.53, "conduction_offset_eV": 0.43, "work_of_separation_J_per_m2": 0.96, "shortest_distance_across_A": 2.12, "interface_dipole_eV": 0.58, "alignment": "straddling (type I), with the lower conduction edge in La₂SiO₅ and the higher valence edge in La₂SiO₅"}, "standard_errors": {}, "definitions": {"valence_offset_eV": "The film's valence edge less the substrate's.", "conduction_offset_eV": "The film's conduction edge less the substrate's.", "work_of_separation_J_per_m2": "The energy to part the interface into two relaxed slabs, with the film still strained.", "shortest_distance_across_A": "The shortest distance between an atom of the substrate and one of the film.", "interface_dipole_eV": "How far joining raises the film's levels against the substrate's, from where a common vacuum level puts them."}, "search": ["the learned potential PET-MAD, with D3's dispersion, relaxed 32 placings, and has a work of separation of 1.00 J/m² for this one", "La₂SiO₅ ends, before relaxing and in one cell of its face, in O₂, O₃ at 0.4 Å, La₂Si at 1.0 Å, La₂Si at 1.3 Å", "CaMgC₂O₆ ends, before relaxing and in one cell of its face, in O₂, CaMgC₂O₂ at 0.9 Å, O₂ at 1.7 Å, O₂ at 3.0 Å"], "other_endings": [], "bonding": "shortest distance across 2.12 Å (Mg–O, the film's atom first); contacts within 1.17 times their covalent radii and 0.7 Å of both atoms' shortest: Mg–O 1.4 per nm² at 2.12 Å, Ca–O 4.1 per nm² at 2.37–2.55 Å, O–La 5.5 per nm² at 2.52–2.74 Å, Ca–Si 1.4 per nm² at 3.04 Å, C–La 1.4 per nm² at 3.27 Å", "structure": {"cell_A": [[7.502, 0.0, 0.0], [0.0, 9.682, 0.0], [0.0, 0.0, 51.84]], "symbols": "O O O O O La La Si Si La La O O O O O O O O O O La La Si Si La La O O O O O O O O O O La La Si Si La La O O O O O O O O O O La La Si Si La La O O O O O O O O O O La La Si Si La La O O O O O O O O O O La La Si Si La La O O O O O O O C O Ca Mg O C O O O O C O Ca Mg O C O O O O C O Ca Mg O C O O O O C O Ca Mg O C O O O O C O Ca Mg O C O O O O C O Ca Mg O C O O O O C O Ca Mg O C O O O O C O Ca Mg O C O O O O C O Ca Mg O C O O O O C O Ca Mg O C O O O O C O Ca Mg O C O O O O C O Ca Mg O C O O O O C O Ca Mg O C O O O O C O Ca Mg O C O O", "substrate_atoms": 96, "positions_from_the_learned_potential_A": [[0.63, 5.78, 6.73], [3.93, 2.33, 7.01], [2.77, 9.48, 7.16], [5.67, 4.46, 7.29], [6.58, 9.47, 7.39], [2.7, 4.43, 7.58], [0.91, 8.07, 7.66], [6.99, 5.23, 7.78], [3.11, 1.22, 7.87], [4.74, 8.19, 8.07], [6.19, 2.09, 8.05], [2.89, 6.65, 8.36], [1.83, 2.0, 8.47], [6.57, 6.59, 8.63], [0.35, 4.16, 8.68], [4.26, 0.77, 8.99], [3.22, 4.27, 9.86], [7.19, 0.87, 10.16], [0.99, 8.15, 10.16], [5.61, 2.99, 10.32], [4.7, 7.98, 10.41], [1.1, 2.95, 10.67], [2.81, 6.58, 10.8], [4.33, 3.73, 10.95], [0.56, 9.49, 11.02], [6.57, 6.62, 11.16], [4.9, 0.58, 11.29], [0.97, 5.25, 11.57], [1.84, 0.55, 11.65], [4.74, 5.08, 11.78], [3.47, 2.67, 11.85], [6.97, 8.92, 12.11], [0.53, 2.81, 13.05], [4.03, 9.06, 13.31], [2.76, 6.65, 13.38], [5.65, 1.49, 13.51], [6.55, 6.49, 13.59], [2.6, 1.5, 13.88], [0.94, 5.1, 13.99], [6.92, 2.26, 14.13], [3.17, 8.0, 14.21], [4.69, 5.16, 14.35], [6.35, 8.77, 14.46], [2.8, 3.77, 14.75], [1.89, 8.77, 14.83], [6.51, 3.61, 14.97], [0.28, 1.21, 15.03], [4.28, 7.45, 15.29], [3.22, 1.35, 16.23], [7.22, 7.59, 16.49], [0.99, 5.19, 16.56], [5.61, 0.03, 16.7], [4.7, 5.03, 16.78], [1.15, 0.03, 17.07], [2.82, 3.64, 17.18], [4.34, 0.79, 17.31], [0.58, 6.54, 17.4], [6.57, 3.7, 17.53], [4.91, 7.3, 17.64], [0.95, 2.31, 17.93], [1.86, 7.31, 18.01], [4.74, 2.14, 18.15], [3.47, 9.42, 18.22], [6.97, 5.98, 18.48], [0.53, 9.56, 19.42], [4.03, 6.12, 19.69], [2.77, 3.72, 19.76], [5.69, 8.22, 19.87], [6.53, 3.54, 19.93], [2.6, 8.25, 20.28], [0.93, 2.16, 20.36], [6.94, 8.99, 20.51], [3.17, 5.06, 20.6], [4.68, 2.21, 20.75], [6.4, 5.85, 20.84], [2.8, 0.82, 21.12], [1.9, 5.8, 21.25], [6.49, 0.64, 21.35], [0.35, 7.97, 21.41], [4.29, 4.51, 21.68], [3.26, 8.12, 22.58], [7.09, 4.55, 22.75], [0.97, 2.19, 22.84], [5.75, 6.91, 22.99], [4.62, 2.05, 23.22], [1.3, 6.68, 23.57], [2.74, 0.64, 23.61], [4.41, 7.52, 23.61], [0.48, 3.52, 23.64], [6.52, 0.65, 23.88], [4.88, 4.34, 23.97], [0.9, 8.96, 24.44], [1.65, 4.37, 24.33], [4.67, 8.79, 24.6], [3.59, 6.3, 24.29], [6.94, 2.93, 24.74], [2.65, 5.88, 45.11], [6.22, 7.32, 44.94], [1.73, 6.41, 44.44], [5.74, 5.19, 44.42], [3.71, 8.8, 44.28], [7.38, 8.8, 44.16], [1.59, 7.71, 44.41], [5.6, 6.46, 44.24], [0.91, 5.69, 43.73], [4.75, 6.87, 43.35], [7.12, 8.26, 42.24], [3.32, 4.7, 42.08], [6.23, 8.76, 41.46], [2.71, 7.5, 41.44], [0.7, 6.31, 41.43], [4.43, 6.34, 41.41], [6.14, 5.2, 41.37], [2.62, 8.77, 41.32], [5.5, 8.0, 40.75], [1.81, 4.44, 40.47], [4.14, 5.78, 39.45], [0.35, 7.09, 39.19], [3.31, 6.3, 38.61], [7.32, 5.06, 38.49], [5.25, 8.74, 38.51], [1.5, 8.74, 38.51], [3.17, 7.58, 38.53], [7.18, 6.34, 38.4], [2.65, 5.55, 37.82], [6.35, 6.86, 37.57], [1.19, 8.2, 36.55], [4.89, 4.67, 36.29], [0.35, 8.72, 35.71], [4.37, 7.48, 35.59], [2.29, 6.32, 35.6], [6.04, 6.32, 35.61], [0.22, 5.16, 35.63], [4.22, 8.76, 35.5], [7.2, 7.97, 34.92], [3.39, 4.44, 34.67], [5.73, 5.78, 33.65], [1.93, 7.09, 33.39], [4.9, 6.3, 32.81], [1.41, 5.06, 32.68], [6.83, 8.74, 32.7], [3.08, 8.74, 32.71], [4.76, 7.58, 32.73], [1.27, 6.34, 32.6], [4.24, 5.55, 32.02], [0.43, 6.86, 31.77], [2.78, 8.23, 30.72], [6.65, 4.67, 30.51], [1.95, 8.73, 29.88], [5.96, 7.46, 29.76], [3.86, 6.4, 29.81], [0.17, 6.3, 29.79], [1.9, 5.17, 29.74], [5.85, 8.73, 29.63], [1.28, 7.95, 29.11], [4.91, 4.43, 29.16], [7.21, 5.67, 27.85], [3.61, 6.98, 27.37], [6.44, 6.12, 26.94], [3.03, 4.88, 26.87], [0.87, 3.85, 26.67], [4.67, 3.83, 27.34], [6.37, 7.37, 26.68], [2.81, 6.16, 26.8], [5.78, 5.25, 26.23], [1.74, 6.57, 26.22], [2.65, 1.04, 45.11], [6.22, 2.48, 44.94], [1.73, 1.57, 44.44], [5.74, 0.35, 44.42], [3.71, 3.96, 44.28], [7.38, 3.96, 44.16], [1.59, 2.87, 44.41], [5.6, 1.62, 44.24], [0.91, 0.85, 43.73], [4.75, 2.03, 43.35], [7.12, 3.42, 42.24], [3.32, 9.54, 42.08], [6.23, 3.92, 41.46], [2.71, 2.65, 41.44], [0.7, 1.47, 41.43], [4.43, 1.5, 41.41], [6.14, 0.36, 41.37], [2.62, 3.93, 41.32], [5.5, 3.16, 40.75], [1.81, 9.28, 40.47], [4.14, 0.94, 39.45], [0.35, 2.25, 39.19], [3.31, 1.46, 38.61], [7.32, 0.22, 38.49], [5.25, 3.9, 38.51], [1.5, 3.9, 38.51], [3.17, 2.74, 38.53], [7.18, 1.49, 38.4], [2.65, 0.71, 37.82], [6.35, 2.02, 37.57], [1.19, 3.36, 36.55], [4.89, 9.51, 36.29], [0.35, 3.88, 35.71], [4.37, 2.64, 35.59], [2.29, 1.48, 35.6], [6.04, 1.48, 35.61], [0.22, 0.32, 35.63], [4.22, 3.92, 35.5], [7.2, 3.13, 34.92], [3.39, 9.28, 34.67], [5.73, 0.94, 33.65], [1.93, 2.25, 33.39], [4.9, 1.46, 32.81], [1.41, 0.22, 32.68], [6.83, 3.9, 32.7], [3.08, 3.9, 32.71], [4.76, 2.74, 32.73], [1.27, 1.49, 32.6], [4.24, 0.71, 32.02], [0.43, 2.02, 31.77], [2.73, 3.34, 30.7], [6.53, 9.52, 30.38], [1.95, 3.88, 29.85], [5.94, 2.63, 29.97], [3.92, 1.43, 29.85], [0.19, 1.5, 29.81], [1.87, 0.32, 29.76], [5.86, 3.9, 29.87], [1.24, 3.15, 29.06], [5.01, 9.21, 28.78], [0.0, 0.92, 27.85], [3.62, 2.11, 27.59], [6.55, 1.41, 27.15], [3.02, 0.14, 26.73], [0.9, 8.66, 26.82], [4.72, 8.64, 26.74], [6.27, 2.65, 27.24], [2.97, 1.43, 26.72], [5.95, 0.63, 26.31], [2.27, 2.02, 25.83]], "relaxed_positions_A": [[0.63, 5.78, 6.73], [3.93, 2.33, 7.01], [2.77, 9.48, 7.16], [5.67, 4.46, 7.29], [6.58, 9.47, 7.39], [2.7, 4.43, 7.58], [0.91, 8.07, 7.66], [6.99, 5.23, 7.78], [3.11, 1.22, 7.87], [4.74, 8.19, 8.07], [6.19, 2.09, 8.05], [2.89, 6.65, 8.36], [1.83, 2.0, 8.47], [6.57, 6.59, 8.63], [0.35, 4.16, 8.68], [4.26, 0.77, 8.99], [3.22, 4.27, 9.86], [7.19, 0.87, 10.16], [0.99, 8.15, 10.16], [5.61, 2.99, 10.32], [4.7, 7.98, 10.41], [1.1, 2.95, 10.67], [2.81, 6.58, 10.8], [4.33, 3.73, 10.95], [0.56, 9.49, 11.02], [6.57, 6.62, 11.16], [4.9, 0.58, 11.29], [0.97, 5.25, 11.57], [1.84, 0.55, 11.65], [4.74, 5.08, 11.78], [3.47, 2.67, 11.85], [6.97, 8.92, 12.11], [0.53, 2.81, 13.05], [4.03, 9.06, 13.31], [2.76, 6.65, 13.38], [5.65, 1.49, 13.51], [6.55, 6.49, 13.59], [2.6, 1.5, 13.88], [0.94, 5.1, 13.99], [6.92, 2.26, 14.13], [3.17, 8.0, 14.21], [4.69, 5.16, 14.35], [6.35, 8.77, 14.46], [2.8, 3.77, 14.75], [1.89, 8.77, 14.83], [6.51, 3.61, 14.97], [0.28, 1.21, 15.03], [4.28, 7.45, 15.29], [3.22, 1.35, 16.23], [7.22, 7.59, 16.49], [0.99, 5.19, 16.56], [5.61, 0.03, 16.7], [4.7, 5.03, 16.78], [1.15, 0.03, 17.07], [2.82, 3.64, 17.18], [4.34, 0.79, 17.31], [0.58, 6.54, 17.4], [6.57, 3.7, 17.53], [4.91, 7.3, 17.64], [0.95, 2.31, 17.93], [1.86, 7.31, 18.01], [4.74, 2.14, 18.15], [3.47, 9.42, 18.22], [6.97, 5.98, 18.48], [0.53, 9.56, 19.42], [4.02, 6.13, 19.7], [2.76, 3.72, 19.77], [5.68, 8.22, 19.89], [6.54, 3.54, 19.95], [2.59, 8.24, 20.27], [0.93, 2.16, 20.35], [6.94, 8.99, 20.51], [3.17, 5.07, 20.61], [4.68, 2.22, 20.73], [6.39, 5.85, 20.83], [2.81, 0.83, 21.14], [1.89, 5.8, 21.26], [6.48, 0.65, 21.36], [0.34, 7.97, 21.42], [4.29, 4.51, 21.68], [3.26, 8.11, 22.59], [7.09, 4.57, 22.78], [0.97, 2.19, 22.84], [5.75, 6.9, 23.02], [4.62, 2.06, 23.23], [1.29, 6.69, 23.56], [2.74, 0.65, 23.59], [4.4, 7.52, 23.63], [0.48, 3.52, 23.66], [6.53, 0.66, 23.88], [4.88, 4.36, 23.97], [0.89, 8.97, 24.45], [1.65, 4.37, 24.35], [4.66, 8.81, 24.62], [3.59, 6.31, 24.32], [6.95, 2.94, 24.77], [2.67, 5.88, 45.11], [6.23, 7.32, 44.94], [1.74, 6.42, 44.44], [5.75, 5.19, 44.43], [3.73, 8.8, 44.29], [7.39, 8.81, 44.17], [1.61, 7.71, 44.41], [5.61, 6.47, 44.24], [0.92, 5.7, 43.73], [4.76, 6.88, 43.35], [7.14, 8.26, 42.24], [3.33, 4.7, 42.08], [6.25, 8.77, 41.46], [2.73, 7.5, 41.44], [0.72, 6.31, 41.44], [4.44, 6.35, 41.42], [6.15, 5.2, 41.37], [2.64, 8.77, 41.32], [5.51, 8.0, 40.75], [1.82, 4.44, 40.48], [4.16, 5.78, 39.45], [0.36, 7.1, 39.2], [3.33, 6.31, 38.62], [7.34, 5.06, 38.49], [5.26, 8.74, 38.51], [1.51, 8.74, 38.51], [3.19, 7.58, 38.53], [7.2, 6.34, 38.41], [2.67, 5.55, 37.82], [6.36, 6.86, 37.57], [1.2, 8.2, 36.55], [4.9, 4.67, 36.3], [0.37, 8.73, 35.72], [4.38, 7.48, 35.59], [2.31, 6.32, 35.61], [6.06, 6.32, 35.61], [0.23, 5.16, 35.63], [4.24, 8.76, 35.51], [7.21, 7.97, 34.92], [3.4, 4.44, 34.67], [5.74, 5.78, 33.65], [1.95, 7.1, 33.39], [4.91, 6.31, 32.81], [1.42, 5.06, 32.69], [6.85, 8.74, 32.71], [3.1, 8.74, 32.71], [4.77, 7.58, 32.73], [1.28, 6.34, 32.6], [4.25, 5.55, 32.02], [0.45, 6.86, 31.77], [2.8, 8.24, 30.73], [6.67, 4.67, 30.53], [1.97, 8.73, 29.89], [5.97, 7.45, 29.8], [3.87, 6.42, 29.78], [0.18, 6.3, 29.79], [1.91, 5.17, 29.77], [5.86, 8.73, 29.65], [1.29, 7.95, 29.12], [4.92, 4.43, 29.18], [7.21, 5.66, 27.88], [3.61, 6.99, 27.38], [6.45, 6.12, 26.96], [3.03, 4.88, 26.91], [0.88, 3.86, 26.66], [4.69, 3.84, 27.36], [6.38, 7.38, 26.71], [2.8, 6.16, 26.82], [5.79, 5.26, 26.24], [1.73, 6.56, 26.25], [2.67, 1.04, 45.11], [6.23, 2.48, 44.94], [1.74, 1.58, 44.44], [5.75, 0.35, 44.43], [3.73, 3.96, 44.29], [7.39, 3.97, 44.17], [1.61, 2.87, 44.41], [5.61, 1.62, 44.24], [0.92, 0.85, 43.73], [4.76, 2.04, 43.35], [7.14, 3.42, 42.24], [3.33, 9.54, 42.08], [6.25, 3.92, 41.46], [2.73, 2.66, 41.44], [0.72, 1.47, 41.44], [4.44, 1.5, 41.42], [6.15, 0.36, 41.37], [2.64, 3.93, 41.32], [5.51, 3.16, 40.75], [1.82, 9.28, 40.48], [4.16, 0.94, 39.45], [0.36, 2.25, 39.2], [3.33, 1.47, 38.62], [7.34, 0.22, 38.49], [5.26, 3.9, 38.51], [1.51, 3.9, 38.51], [3.19, 2.74, 38.53], [7.2, 1.5, 38.41], [2.67, 0.71, 37.82], [6.36, 2.02, 37.57], [1.2, 3.36, 36.55], [4.9, 9.52, 36.3], [0.37, 3.89, 35.72], [4.38, 2.64, 35.59], [2.31, 1.48, 35.61], [6.06, 1.48, 35.61], [0.23, 0.32, 35.63], [4.24, 3.92, 35.51], [7.21, 3.13, 34.92], [3.4, 9.28, 34.67], [5.74, 0.94, 33.65], [1.95, 2.25, 33.39], [4.91, 1.47, 32.81], [1.42, 0.22, 32.69], [6.85, 3.9, 32.71], [3.1, 3.9, 32.71], [4.77, 2.74, 32.73], [1.28, 1.5, 32.6], [4.25, 0.71, 32.02], [0.45, 2.02, 31.77], [2.75, 3.33, 30.72], [6.55, 9.51, 30.4], [1.96, 3.88, 29.86], [5.94, 2.63, 30.0], [3.92, 1.43, 29.84], [0.2, 1.5, 29.81], [1.88, 0.32, 29.78], [5.86, 3.91, 29.9], [1.26, 3.15, 29.07], [5.02, 9.21, 28.8], [0.01, 0.92, 27.85], [3.63, 2.12, 27.61], [6.56, 1.42, 27.16], [3.02, 0.14, 26.78], [0.92, 8.67, 26.81], [4.73, 8.65, 26.73], [6.28, 2.66, 27.28], [2.98, 1.43, 26.75], [5.94, 0.65, 26.33], [2.28, 2.02, 25.84]], "largest_force_eV_per_A": 0.235}, "run_times": ["structure search with the learned potential PET-MAD and D3 (236 atoms): 972 s on 16 vCPUs (AMD EPYC).", "r²SCAN+rVV10 potentials and edges of a bulk crystal in our DFT code, 2 runs (10 to 32 atoms): 6 to 19 s each on 16 vCPUs (AMD EPYC, Intel Xeon).", "HSE06 band edges of a bulk crystal in our DFT code (32 atoms): 12 s on 60 vCPUs (AMD EPYC).", "HSE06 band edges of a bulk crystal in our DFT code (10 atoms): 7 s on 16 vCPUs (Intel Xeon).", "r²SCAN+rVV10 relaxation of a slab in our DFT code, 3 runs (96 to 236 atoms): 81 to 2,152 s each on 16 vCPUs (Intel Xeon).", "r²SCAN+rVV10 single point of a slab in our DFT code, 3 runs (96 to 236 atoms): 53 to 476 s each on 16 vCPUs (Intel Xeon)."]}